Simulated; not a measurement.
{"property": "energy of slip along a plane", "host": "Si", "host_structure": "hexagonal-diamond", "slip": "slip by 1/3[2 -1 -1 0] on (0 0 0 1), in the shuffle set", "series": ["The slip by 1/3[2 -1 -1 0] on (0 0 0 1), in the shuffle set in hexagonal-diamond crystals", "Slip in hexagonal-diamond Si"], "definition": "It's the generalised stacking-fault energy: the excess over the perfect crystal, for each unit of area, as the crystal above a plane slips on that below. Its highest value is the unstable fault energy, and isn't a dislocation's Peierls barrier. On the straight path the atoms and the cell relax only along the normal. Its second half mirrors its first. No atom relaxes along the vector, and the plane keeps its smallest cell, so a lower route may exist. Where the plane has unlike gaps between its layers of atoms, the curve is for one of them, which the structure shows.", "method": "r²SCAN, with plane waves and PAW, in a leaning periodic cell of 12 atoms with no vacuum, and one slip plane in its 19 Å. The learned potential PET-MAD mapped 143 shifts, up to 1.3 Å to either side of the straight path. It found no route over 4% lower, and r²SCAN's top fell by under 2% when it was shaken and freed sideways. The plane waves faded out smoothly about a cutoff of 300 eV, with Gaussian smearing of 0.05 eV, and energies are taken to zero width. It was relaxed on 7×7×1 (generalised) k-points, and its energy is on 12×12×1. The DFT code's search for lower electronic states ran on each final structure, and included magnetic ones. HSE06, PBEsol and LDA repeated the highest points as single points on r²SCAN's structures, at 300, 300 and 300 eV. The structures were scaled by 0.998 for PBEsol and 0.992 for LDA, which brings the pure host to that functional's own volume. HSE06 took the coarser mesh, and its energies add r²SCAN's change from that to the finer one. There is no spin–orbit coupling, and no vibration or temperature. Neighbours are listed out to 2.87 Å, or to 1.22 times the nearest one's distance if that is more.", "known_errors": "The energy of slip hasn't been checked against measurements. Cells half as long again moved six curves' tops by 0.3% on average. A search on a wider grid, with about four times the points, found no lower unbroken path for any of 20 curves drawn at random.", "geometry_r2SCAN": {"vector_in_the_printed_cells_ang": [-1.916, 3.319, 0.0], "its_length_ang": 3.832, "gap_between_the_atomic_planes_ang": 2.371}, "straight_path": {"highest_energy_mJ_per_m2": {"r2SCAN": 1981, "HSE06": 2113, "PBEsol": 1621, "LDA": 1659}, "agreement": "The methods agree on the sign. They span 492, or 27% of their mean size.", "its_share_of_the_vector": 0.5, "steepest_slope_r2SCAN_GPa": 18.11, "curve_r2SCAN": {"share_of_the_vector": [0.071, 0.143, 0.214, 0.286, 0.357, 0.429, 0.5], "energy_mJ_per_m2": [47.2, 191, 439, 796, 1250, 1726, 1981], "restoring_stress_GPa": [3.47, 7.11, 11.01, 14.98, 17.73, 15.22, 1.37], "expansion_along_the_normal_ang": [-0.01, -0.03, -0.06, -0.09, -0.11, -0.05, 0.02], "gap_on_the_mesh_eV": [0.88, 0.87, 0.84, 0.69, 0.31, 0.0, 0.0], "shortest_distance_across_the_plane_ang": ["Si–Si 2.38", "Si–Si 2.39", "Si–Si 2.41", "Si–Si 2.46", "Si–Si 2.54", "Si–Si 2.69", "Si–Si 2.87"]}, "at_the_highest_point_r2SCAN": {"on_the_coarser_mesh_mJ_per_m2": 1942, "nearest_inequivalent_atoms": [{"element": "Si", "height_ang": -5.16, "neighbours_ang": "3 Si at 2.354, 1 Si at 2.374", "bader_charge_e": -0.01}, {"element": "Si", "height_ang": -4.36, "neighbours_ang": "3 Si at 2.354, 1 Si at 2.385", "bader_charge_e": -0.02}, {"element": "Si", "height_ang": -1.97, "neighbours_ang": "4 Si at 2.388", "bader_charge_e": 0.06}, {"element": "Si", "height_ang": -1.07, "neighbours_ang": "3 Si at 2.389, 2 Si at 2.871", "bader_charge_e": -0.02}], "cell_ang": [[3.832, 0.0, 0.0], [1.916, 3.319, 0.0], [-0.958, 1.659, 19.049]], "atoms_ang": ["Si 3.832 2.213 1.180", "Si 1.916 1.106 1.983", "Si 1.916 1.106 4.367", "Si 3.832 2.213 5.269", "Si 2.874 3.872 7.408", "Si 0.958 2.766 8.310", "Si 0.958 2.766 10.695", "Si 2.874 3.872 11.498", "Si 2.874 3.872 13.872", "Si 0.958 2.766 14.676", "Si 0.958 2.766 17.051", "Si 2.874 3.872 17.855"]}}, "perfect_crystal_r2SCAN": {"space_group": "P6_3/mmc (194)", "unstrained_cell_to_which_the_indices_refer": {"a_ang": 3.832, "b_ang": 3.832, "c_ang": 6.342, "alpha": 90.0, "beta": 90.0, "gamma": 120.0}, "bulk_modulus_at_fixed_shape_and_sites_GPa": 97, "unstrained_gap_eV": 0.61, "atoms": [{"element": "Si", "neighbours_ang": "3 Si at 2.353, 1 Si at 2.371", "bader_charge_e": 0.0}]}, "run_times": ["r²SCAN relaxation of the perfect crystal, in the DFT code (4 atoms): 8 s on 8 vCPUs (AMD EPYC).", "a search of paths of slip on the learned potential PET-MAD (8 atoms): 23 s on 16 vCPUs (AMD EPYC).", "r²SCAN single points of the perfect crystal, in the DFT code (12 atoms): 7 s on 8 vCPUs (AMD EPYC).", "r²SCAN relaxations and single points along a slip, in the DFT code, 2 runs (12 atoms): 40 to 151 s each on 16 vCPUs (AMD EPYC 9755, Intel Xeon).", "HSE06 single points on r²SCAN's structures, in the DFT code (12 atoms): 30 s on 16 vCPUs (Intel Xeon 6975P-C).", "PBEsol search for the perfect crystal's volume, in the DFT code (4 atoms): 22 s on 8 vCPUs (Intel Xeon).", "PBEsol single points on r²SCAN's structures, in the DFT code (12 atoms): 15 s on 16 vCPUs (Intel Xeon 6975P-C).", "LDA search for the perfect crystal's volume, in the DFT code (4 atoms): 8 s on 8 vCPUs (Intel Xeon).", "LDA single points on r²SCAN's structures, in the DFT code (12 atoms): 24 s on 16 vCPUs (Intel Xeon)."]}